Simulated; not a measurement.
{"material": "P6₃/mmc Zr(0001) on P-3m1 Ge₂As₂Te₅(0001)", "family": "metals on semiconductors and insulators", "design": {"substrate": "Ge2As2Te5", "film": "Zr", "fit": 1}, "method": "One abrupt interface between two stoichiometric slabs in vacuum, at 0 K, with the film strained to the substrate. Indices are on the axes of each space group's standard setting. Each crystal was relaxed beforehand in r²SCAN+rVV10 in VASP. The learned potential PET-MAD ranked its faces and endings, and with D3 chose the arrangement, and but for magnetic metals and some other magnets set the film's thinning and inner displacements and each slab's far face, which DFT holds as they are. r²SCAN+rVV10 in our DFT code (PAW, 480 eV, dipole correction) relaxed up to 6 Å on each side of the interface, and the same atoms of each slab alone, for up to three pairs of endings. The values are those of the pair with the highest work of separation less the cost of its two cuts, which is the potential's less what the bare slabs gain in DFT. Band edges are those of the unstrained bulk crystals in HSE06, plus any spin–orbit shift from r²SCAN in VASP, lined up by the atoms' potentials in each slab's middle, and followed to the interface along any field there.", "check_against_measurements": {"summary": "The barriers were compared with published measurements on 249 pairs, whatever face was measured and with a pair's two barriers related by its measured gap, and were 0.45 eV off for electrons and 0.53 for holes (root mean square), with the largest misses on wide gaps. Their differences between two substrates under one metal beat predicting none, though for electrons only narrowly without the gaps of over 5 eV, but those between two metals on one substrate didn't: they were 0.44 eV off against 0.38, though 70% of those measured at 0.2 eV or more had the right sign. The works were compared with those of 62 pairs, mostly from liquid drops on ceramics or glass and then raised by 28% (the median by which the solid metals' calculated surface energies exceed their liquids' measured surface tensions), and were 0.76 J/m² too high on average, most of all on nitrides, SiC and diamond, and their differences were worse than predicting none (1.04 against 0.54 J/m²). The dipole is unchecked. Where two metals' barriers were calculated to differ by 0.65 eV or more, the measured difference was typically a third of that, so a ranking of metals is the calculation's, and may not hold in real contacts. The 25 electron barriers that were calculated at 0.6 eV or less, with 1.5 eV or more for holes, were 0.5 eV too low on average. About a fifth of the library was added after this comparison: most of its magnets, ordered alloys and semimetals, every crystal of over 24 atoms, and those with Pr, Nd or a noble gas. Eleven electron barriers with those metals, seven of them Cr's, were then 0.77 eV off, or 0.43 without Cr on BN, which was 2.2 eV too low. Three more were stopped unfinished.", "properties": {"electron barrier": {"bar": "missed, with an error in a change of substrate of 0.63 eV, against a bar of 0.40 and 1.31 for predicting no change", "least_change_taken_as_resolved": "0.65 eV"}, "hole barrier": {"bar": "missed, with an error in a change of substrate of 0.80 eV, against a bar of 0.40 and 1.71 for predicting no change", "least_change_taken_as_resolved": "0.8 eV"}}, "failed": {"a barrier's change between two metals on one substrate": "an error of 0.44 eV, against a bar of 0.40 and 0.38 for predicting no change", "work of separation": "an error in a change of 1.04 J/m², against a bar of 0.45 and 0.54 for predicting no change"}}, "known_limit": "Against measurements of liquid metals on crystals with a gap, this method's works of separation did worse than predicting no change. They are those of ideal, clean faces, and can be many times the measured ones, above all on diamond, SiC and nitrides.", "warnings": ["Spin–orbit coupling may close or invert Ge₂As₂Te₅'s gap, which these edges don't allow for, so they may be out by a few tenths of an eV.", "Nothing tests how far the two crystals would react in time, or whether this interface could be grown. Other faces, endings or oxygen contents can give very different values."], "caution": "Some of these results are doubtful; see the notes after them.", "substrate": {"formula": "Ge2As2Te5", "space_group": "P-3m1", "lattice_lengths_A": [4.111, 4.111, 16.885], "face": "(0001)", "cells_in_the_ending": 1, "outer_planes_before_relaxing": "Te, As at 1.5 Å", "on_the_relaxed_bare_face": "each element's outermost atom lies at a depth of 0.0 Å for Te, 1.5 Å for As and 5.1 Å for Ge", "hse06_gap_eV": 0.45, "r2scan_rvv10_gap_without_spin_orbit_coupling_eV": 0.33, "spin_orbit_coupling_included": true, "bare_ionisation_energy_eV": 4.76, "bare_electron_affinity_eV": 4.31}, "film": {"formula": "Zr", "space_group": "P6_3/mmc", "lattice_lengths_A": [3.236, 3.236, 5.14], "face": "(0001)", "cells_in_the_ending": 1, "outer_planes_before_relaxing": "Zr, Zr at 2.6 Å", "note": "The lattice lengths are the unstrained crystal's, and the bare levels the strained film's.", "bare_work_function_eV": 4.3}, "fit": "7 cells of Zr(0001) on 4 of Ge₂As₂Te₅(0001), with [1-540] along [11-20], in 58.5 Å² and 107 atoms; the film is strained by −4.0% and −4.0% in the plane and +2.9% along its normal", "values": {"electron_barrier_eV": -0.06, "hole_barrier_eV": 0.51, "work_of_separation_J_per_m2": 2.17, "shortest_distance_across_A": 2.78, "interface_dipole_eV": 0.05}, "standard_errors": {"electron_barrier_eV": 0.2, "hole_barrier_eV": 0.2, "interface_dipole_eV": 0.2}, "definitions": {"electron_barrier_eV": "The substrate's conduction edge less the Fermi level.", "hole_barrier_eV": "The Fermi level less the substrate's valence edge.", "work_of_separation_J_per_m2": "The energy to part the interface into two relaxed slabs, with the film still strained.", "shortest_distance_across_A": "The shortest distance between an atom of the substrate and one of the film.", "interface_dipole_eV": "How far joining raises the film's levels against the substrate's, from where a common vacuum level puts them.", "standard_errors": "Rough allowances for tied endings, a field in a slab, charge in r²SCAN's bands or a semimetal's gap on the k-mesh. They aren't statistical, and leave out the method's own error."}, "search": ["the learned potential PET-MAD, with D3's dispersion, relaxed 32 placings, and has a work of separation of 2.19 J/m² for this one", "Ge₂As₂Te₅ ends, before relaxing and in one cell of its face, in Te, As at 1.5 Å", "Zr ends, before relaxing and in one cell of its face, in Zr, Zr at 2.6 Å"], "other_endings": [], "bonding": "shortest distance across 2.78 Å (Zr–Te, the film's atom first); contacts within 1.17 times their covalent radii and 0.7 Å of both atoms' shortest: Zr–Te 22.2 per nm² at 2.78–3.20 Å, Zr–As 1.7 per nm² at 2.92 Å", "structure": {"cell_A": [[8.222, 0.0, 0.0], [-4.111, 7.12, 0.0], [0.0, 0.0, 57.6]], "symbols": "Te As Te Ge Te Ge Te As Te Te As Te Ge Te Ge Te As Te Te As Te Ge Te Ge Te As Te Te As Te Ge Te Ge Te As Te Te As Te Ge Te Ge Te As Te Te As Te Ge Te Ge Te As Te Te As Te Ge Te Ge Te As Te Te As Te Ge Te Ge Te As Te Zr Zr Zr Zr Zr Zr Zr Zr Zr Zr Zr Zr Zr Zr Zr Zr Zr Zr Zr Zr Zr Zr Zr Zr Zr Zr Zr Zr Zr Zr Zr Zr Zr Zr Zr", "substrate_atoms": 72, "positions_from_the_learned_potential_A": [[2.06, 1.19, 6.98], [0.0, 0.0, 8.55], [0.0, 2.37, 10.37], [2.06, 1.19, 12.07], [0.0, 0.0, 13.85], [-0.0, 2.37, 15.62], [2.06, 1.19, 17.32], [0.0, 0.0, 19.19], [-0.0, 2.37, 20.72], [2.06, 1.19, 23.86], [0.0, 0.0, 25.39], [-0.0, 2.37, 27.26], [2.06, 1.19, 28.96], [0.0, 0.0, 30.73], [-0.0, 2.37, 32.5], [2.05, 1.19, 34.36], [4.12, 7.05, 35.95], [0.03, 2.56, 37.82], [0.0, 4.75, 6.98], [-2.05, 3.56, 8.55], [-2.05, 5.94, 10.37], [-0.0, 4.75, 12.07], [-2.06, 3.56, 13.85], [-2.06, 5.93, 15.62], [-0.0, 4.75, 17.32], [-2.06, 3.56, 19.19], [-2.06, 5.93, 20.72], [-0.0, 4.75, 23.86], [-2.06, 3.56, 25.39], [-2.06, 5.93, 27.26], [-0.0, 4.75, 28.96], [-2.06, 3.56, 30.73], [-2.06, 5.93, 32.5], [0.02, 4.71, 34.34], [6.16, 3.54, 36.04], [-2.24, 5.86, 37.81], [6.17, 1.19, 6.98], [4.11, 0.0, 8.55], [4.12, 2.37, 10.37], [6.17, 1.19, 12.07], [-0.0, 7.12, 13.85], [4.11, 2.37, 15.62], [6.17, 1.19, 17.32], [-0.0, 7.12, 19.19], [4.11, 2.37, 20.72], [6.17, 1.19, 23.86], [-0.0, 7.12, 25.39], [4.11, 2.37, 27.26], [6.17, 1.19, 28.96], [-0.0, 7.12, 30.73], [4.11, 2.37, 32.5], [6.11, 1.18, 34.34], [4.15, 0.03, 35.95], [4.27, 2.23, 37.82], [4.11, 4.75, 6.98], [2.06, 3.56, 8.55], [2.06, 5.94, 10.37], [4.11, 4.75, 12.07], [2.06, 3.56, 13.85], [2.06, 5.93, 15.62], [4.11, 4.75, 17.32], [2.06, 3.56, 19.19], [2.06, 5.93, 20.72], [4.11, 4.75, 23.86], [2.06, 3.56, 25.39], [2.06, 5.93, 27.26], [4.11, 4.75, 28.96], [2.06, 3.56, 30.73], [2.06, 5.93, 32.5], [4.12, 4.78, 34.33], [2.0, 3.57, 35.95], [2.06, 5.93, 37.72], [0.3, 1.53, 50.62], [-3.22, 6.97, 48.13], [0.31, 1.55, 45.48], [-3.23, 6.96, 42.88], [0.28, 1.45, 40.4], [-2.04, 3.56, 50.62], [6.76, 1.88, 48.13], [-2.04, 3.58, 45.48], [6.71, 1.91, 42.78], [-2.06, 3.57, 39.98], [5.59, 0.51, 50.62], [2.07, 5.95, 48.13], [5.59, 0.53, 45.48], [2.06, 5.95, 42.66], [5.58, 0.57, 40.08], [3.83, 5.59, 50.62], [4.41, 3.92, 48.13], [3.83, 5.61, 45.48], [4.45, 3.96, 42.79], [3.88, 5.6, 40.09], [3.24, 2.54, 50.62], [3.83, 0.86, 48.13], [3.25, 2.56, 45.48], [3.85, 0.87, 42.89], [3.16, 2.63, 40.4], [-1.46, 6.61, 50.62], [-0.87, 4.93, 48.13], [-1.45, 6.63, 45.48], [-0.87, 4.88, 42.78], [-1.36, 6.67, 40.38], [0.89, 4.58, 50.62], [1.48, 2.9, 48.13], [0.9, 4.6, 45.48], [1.46, 2.92, 42.89], [0.84, 4.55, 40.08]], "relaxed_positions_A": [[2.06, 1.19, 6.98], [0.0, 0.0, 8.55], [0.0, 2.37, 10.37], [2.06, 1.19, 12.07], [0.0, 0.0, 13.85], [0.0, 2.37, 15.62], [2.06, 1.19, 17.32], [0.0, 0.0, 19.19], [0.0, 2.37, 20.72], [2.06, 1.19, 23.86], [0.0, 0.0, 25.39], [0.0, 2.37, 27.26], [2.06, 1.19, 28.96], [0.0, 0.0, 30.73], [0.0, 2.37, 32.5], [2.04, 1.21, 34.31], [4.08, 7.28, 35.6], [0.05, 2.55, 37.96], [0.0, 4.75, 6.98], [-2.05, 3.56, 8.55], [-2.05, 5.94, 10.37], [0.0, 4.75, 12.07], [-2.06, 3.56, 13.85], [-2.06, 5.93, 15.62], [0.0, 4.75, 17.32], [-2.06, 3.56, 19.19], [-2.06, 5.93, 20.72], [0.0, 4.75, 23.86], [-2.06, 3.56, 25.39], [-2.06, 5.93, 27.26], [0.0, 4.75, 28.96], [-2.06, 3.56, 30.73], [-2.06, 5.93, 32.5], [0.12, 4.75, 34.22], [6.25, 3.86, 36.86], [-3.03, 6.3, 38.52], [6.17, 1.19, 6.98], [4.11, 0.0, 8.55], [4.12, 2.37, 10.37], [6.17, 1.19, 12.07], [0.0, 7.12, 13.85], [4.11, 2.37, 15.62], [6.17, 1.19, 17.32], [0.0, 7.12, 19.19], [4.11, 2.37, 20.72], [6.17, 1.19, 23.86], [0.0, 7.12, 25.39], [4.11, 2.37, 27.26], [6.17, 1.19, 28.96], [0.0, 7.12, 30.73], [4.11, 2.37, 32.5], [6.19, 1.14, 34.22], [3.29, -1.15, 36.39], [4.06, 1.96, 37.95], [4.11, 4.75, 6.98], [2.06, 3.56, 8.55], [2.06, 5.94, 10.37], [4.11, 4.75, 12.07], [2.06, 3.56, 13.85], [2.06, 5.93, 15.62], [4.11, 4.75, 17.32], [2.06, 3.56, 19.19], [2.06, 5.93, 20.72], [4.11, 4.75, 23.86], [2.06, 3.56, 25.39], [2.06, 5.93, 27.26], [4.11, 4.75, 28.96], [2.06, 3.56, 30.73], [2.06, 5.93, 32.5], [4.13, 4.67, 34.24], [2.16, 3.61, 35.78], [1.62, 5.82, 38.0], [0.11, 1.48, 50.94], [-3.42, 6.92, 48.45], [0.11, 1.5, 45.8], [-3.6, 6.92, 43.19], [-0.02, 1.36, 40.53], [-2.24, 3.52, 50.94], [6.57, 1.84, 48.45], [-2.24, 3.54, 45.8], [6.38, 1.85, 42.92], [-2.33, 3.61, 39.75], [5.4, 0.47, 50.94], [1.87, 5.91, 48.45], [5.4, 0.48, 45.8], [1.63, 5.89, 43.03], [5.27, 0.45, 40.28], [3.63, 5.55, 50.94], [4.22, 3.87, 48.45], [3.64, 5.57, 45.8], [4.16, 3.84, 43.01], [3.44, 5.51, 40.62], [3.05, 2.5, 50.94], [3.63, 0.82, 48.45], [3.05, 2.52, 45.8], [3.58, 0.86, 43.24], [2.94, 2.49, 40.43], [-1.65, 6.57, 50.94], [-1.07, 4.89, 48.45], [-1.65, 6.59, 45.8], [-1.2, 4.68, 42.94], [-1.62, 6.7, 40.89], [0.7, 4.53, 50.94], [1.28, 2.86, 48.45], [0.7, 4.55, 45.8], [1.22, 2.83, 43.06], [0.59, 4.45, 40.33]], "largest_force_eV_per_A": 0.054}, "notes_on_the_results": {"warnings": ["The Fermi level has reached r²SCAN's own conduction band, whose carriers hold it back, so the barriers are less sure. The edges are read just behind the relaxed atoms.", "A negative barrier's size isn't reliable, since the edges were corrected after the charge had settled, and the k-mesh misses the band's extremum. It means that there is little or no barrier, and that the other is about the gap.", "The joined cell has rearranged, moving an atom of As in Ge₂As₂Te₅ by 1.4 Å, and another search could end elsewhere."]}, "run_times": ["structure search with the learned potential PET-MAD and D3 (107 atoms): 118 s on 16 vCPUs (AMD EPYC).", "r²SCAN+rVV10 potentials and edges of a bulk crystal in our DFT code (9 atoms): 10 s on 16 vCPUs (Intel Xeon).", "HSE06 band edges of a bulk crystal in our DFT code (9 atoms): 16 s on 16 vCPUs (Intel Xeon).", "r²SCAN+rVV10 relaxation of a slab in our DFT code, 4 runs (35 to 107 atoms): 56 to 1,709 s each on 16 vCPUs (AMD EPYC, Intel Xeon).", "r²SCAN+rVV10 single point of a slab in our DFT code (107 atoms): 384 s on 60 vCPUs (Intel Xeon).", "r²SCAN+rVV10 single point of a slab in our DFT code, 2 runs (35 to 72 atoms): 117 to 156 s each on 16 vCPUs (AMD EPYC, Intel Xeon)."]}